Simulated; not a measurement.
{"series": "Adsorption of the hydrides of group 16 on amorphous HfO₂ with 6.7 OH per nm²", "what_changes": "the element", "about": "These values are gathered from the members' own records, and the series may have further members that aren't given here. A pair of members is compared in the methods that have both. The methods disagree on it if two put it in opposite orders, each by more than any stated margin, and it's otherwise too close to tell if one is within that margin. Signs are counted likewise. A percentage is null where the mean size is within the margin. Agreement between methods doesn't show that they're right.", "quantities": [{"quantity": "adsorption energy, in eV", "methods_and_checks": ["Plane-wave PAW DFT, with one adsorbate in a periodic slab's cell. A learned potential proposed the poses, r²SCAN+rVV10 relaxed the best, and the other functionals took its lowest structure, which they relaxed again on metals and left as it was elsewhere, so another form may be lower in them. Each value is for the lowest structure found in which the adsorbate stays whole, counted from the clean slab and the free adsorbate, and is negative for binding. A member that reacted in every start, or in effect in its lowest structure, is missing. Reactions weren't searched for and no barrier was calculated, so a member with no remark on a lower product may be only metastable too. Members can also differ in their cell, as each one's coverage shows, and unlike surfaces in their slab's thickness and in how fully they're ended."], "members": [{"member": "H2O", "note": "0.8 per nm²; O bonded to the surface's Hf at 2.33 Å, hydrogen-bonded, reaching below the outermost atoms; its class is unchecked against measurements", "r²SCAN+rVV10": -0.96, "rev-vdW-DF2": -0.8, "RPBE-D3": -0.66, "HSE06-D3": -0.85, "ωB97M-V": -0.9}, {"member": "H2S", "note": "0.8 per nm²; S bonded to the surface's Hf at 3.04 Å, reaching below the outermost atoms; its class is unchecked against measurements", "r²SCAN+rVV10": -0.63, "rev-vdW-DF2": -0.55, "RPBE-D3": -0.56, "HSE06-D3": -0.7, "ωB97M-V": -0.65}, {"member": "H2Se", "note": "0.8 per nm²; Se bonded to the surface's Hf at 3.19 Å, reaching below the outermost atoms; its class is unchecked against measurements", "r²SCAN+rVV10": -0.63, "rev-vdW-DF2": -0.54, "RPBE-D3": -0.58, "HSE06-D3": -0.74, "ωB97M-V": -0.65}], "agreement": {"margin": 0.05, "all methods": {"on_each_member's_sign": {"agree": 3, "disagree": 0}, "on_each_pair's_order": {"agree": 2, "disagree": 0, "too_close_to_tell": 1}}, "rev-vdW-DF2 against r²SCAN+rVV10": {"on_each_member's_sign": {"agree": 3, "disagree": 0}, "on_each_pair's_order": {"agree": 2, "disagree": 0, "too_close_to_tell": 1}, "mean_difference": 0.11, "mean_absolute_difference_as_percent_of_the_mean_size": 14.9, "mean_absolute_difference_in_changes_between_members_as_percent_of_their_mean_size": 24.2}, "RPBE-D3 against r²SCAN+rVV10": {"on_each_member's_sign": {"agree": 3, "disagree": 0}, "on_each_pair's_order": {"agree": 2, "disagree": 0, "too_close_to_tell": 1}, "mean_difference": 0.14, "mean_absolute_difference_as_percent_of_the_mean_size": 18.9, "mean_absolute_difference_in_changes_between_members_as_percent_of_their_mean_size": 75.8}, "HSE06-D3 against r²SCAN+rVV10": {"on_each_member's_sign": {"agree": 3, "disagree": 0}, "on_each_pair's_order": {"agree": 2, "disagree": 0, "too_close_to_tell": 1}, "mean_difference": -0.0233, "mean_absolute_difference_as_percent_of_the_mean_size": 13.1, "mean_absolute_difference_in_changes_between_members_as_percent_of_their_mean_size": 66.7}, "ωB97M-V against r²SCAN+rVV10": {"on_each_member's_sign": {"agree": 3, "disagree": 0}, "on_each_pair's_order": {"agree": 2, "disagree": 0, "too_close_to_tell": 1}, "mean_difference": 0.00667, "mean_absolute_difference_as_percent_of_the_mean_size": 4.5, "mean_absolute_difference_in_changes_between_members_as_percent_of_their_mean_size": 24.2}}}]}